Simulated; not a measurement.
{"formula": "Ra4SnI4", "space_group": "C2/m", "property": "Bader charges", "method": {"name": "r²SCAN+rVV10, with Bader's analysis of the density", "program": "our DFT code", "known_error": "In our tests on over 100 crystals, our DFT code's and VASP's mean charges of an element differed by 0.01 e in the median, and by about 0.3 e at most, in perchlorates, where our DFT code's match a calculation with all the electrons."}, "notes": ["A Bader charge is not an oxidation state: in a salt it's usually smaller, and in an alloy it also counts how the atoms share the space.", "Our own script averages the atoms' charges, and gives any maximum of the density on a bond between two like atoms of a non-metal or metalloid to those atoms.", "The values leave out spin–orbit coupling.", "The remaining notes are on the crystal's structure and ground state.", "Nearly all the compounds of Ra from which the hull is built are copies of like elements' compounds, so a missing competing phase is likelier than usual."], "caution": "The crystal's structure or ground state is in some doubt; see the notes after the results.", "structure": {"cell": {"a": 17.83, "b": 5.388, "c": 9.773, "beta": 108.66}, "sites": [["Ra", "4i", 0.1671, 0, 0.2927], ["Ra", "4i", 0.4193, 0, 0.1509], ["Sn", "2a", 0, 0, 0], ["I", "4i", 0.2336, 0, 0.8244], ["I", "4i", 0.3879, 0, 0.5183]], "relaxed_in": "r²SCAN+rVV10", "starting_structure": "a guess, made by putting other elements into another crystal's structure, with its cell estimated from like compounds, by learned potentials and a fit to DFT's volumes"}, "values": {"mean_charges_e": {"Ra": 1.38, "Sn": -2.19, "I": -0.83}, "mean_basin_volumes_Å3": {"Ra": 37.2, "Sn": 67.9, "I": 54.6}}, "ground_state": {"method": "r²SCAN+rVV10", "program": "our DFT code", "energy_above_hull_meV_per_atom": 17, "magnetic_order": "none"}, "notes_on_the_results": {"notes": ["The basins leave out 2% of the cell, where the density is under 0.001 electrons per bohr³.", "The remaining notes are on the crystal's structure and ground state.", "The crystal's relaxation moved far from the starting structure.", "At its size, the gap in r²SCAN+rVV10 is typically 20 to 40% too narrow, by our tests, and can be under half the real one."]}, "run_times": {"this_property": ["Our DFT code, r²SCAN+rVV10 single point with Bader charges (9 atoms, 108 k-points): 49 s on 16 vCPUs (Intel Xeon)."]}}